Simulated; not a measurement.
{"material": "Pm-3m TmTl(100) on Ibam Ba₂ZnBi₂(010)", "family": "metals on semiconductors and insulators", "design": {"substrate": "Ba2ZnBi2", "film": "TmTl", "fit": 1}, "method": "One abrupt interface between two stoichiometric slabs in vacuum, at 0 K, with the film strained to the substrate. Indices are on the axes of each space group's standard setting. Each crystal was relaxed beforehand in r²SCAN+rVV10 in VASP. The learned potential PET-MAD ranked its faces and endings, and with D3 chose the arrangement, and but for magnetic metals and some other magnets set the film's thinning and inner displacements and each slab's far face, which DFT holds as they are. r²SCAN+rVV10 in our DFT code (PAW, 480 eV, dipole correction) relaxed up to 6 Å on each side of the interface, and the same atoms of each slab alone, for up to three pairs of endings. The values are those of the pair with the highest work of separation less the cost of its two cuts, which is the potential's less what the bare slabs gain in DFT. Band edges are those of the unstrained bulk crystals in HSE06, plus any spin–orbit shift from r²SCAN in VASP, lined up by the atoms' potentials in each slab's middle, and followed to the interface along any field there.", "check_against_measurements": {"summary": "The barriers were compared with published measurements on 249 pairs, whatever face was measured and with a pair's two barriers related by its measured gap, and were 0.45 eV off for electrons and 0.53 for holes (root mean square), with the largest misses on wide gaps. Their differences between two substrates under one metal beat predicting none, though for electrons only narrowly without the gaps of over 5 eV, but those between two metals on one substrate didn't: they were 0.44 eV off against 0.38, though 70% of those measured at 0.2 eV or more had the right sign. The works were compared with those of 62 pairs, mostly from liquid drops on ceramics or glass and then raised by 28% (the median by which the solid metals' calculated surface energies exceed their liquids' measured surface tensions), and were 0.76 J/m² too high on average, most of all on nitrides, SiC and diamond, and their differences were worse than predicting none (1.04 against 0.54 J/m²). The dipole is unchecked. Where two metals' barriers were calculated to differ by 0.65 eV or more, the measured difference was typically a third of that, so a ranking of metals is the calculation's, and may not hold in real contacts. The 25 electron barriers that were calculated at 0.6 eV or less, with 1.5 eV or more for holes, were 0.5 eV too low on average. About a fifth of the library was added after this comparison: most of its magnets, ordered alloys and semimetals, every crystal of over 24 atoms, and those with Pr, Nd or a noble gas. Eleven electron barriers with those metals, seven of them Cr's, were then 0.77 eV off, or 0.43 without Cr on BN, which was 2.2 eV too low. Three more were stopped unfinished.", "properties": {"electron barrier": {"bar": "missed, with an error in a change of substrate of 0.63 eV, against a bar of 0.40 and 1.31 for predicting no change", "least_change_taken_as_resolved": "0.65 eV"}, "hole barrier": {"bar": "missed, with an error in a change of substrate of 0.80 eV, against a bar of 0.40 and 1.71 for predicting no change", "least_change_taken_as_resolved": "0.8 eV"}}, "failed": {"a barrier's change between two metals on one substrate": "an error of 0.44 eV, against a bar of 0.40 and 0.38 for predicting no change", "work of separation": "an error in a change of 1.04 J/m², against a bar of 0.45 and 0.54 for predicting no change"}}, "known_limit": "Against measurements of liquid metals on crystals with a gap, this method's works of separation did worse than predicting no change. They are those of ideal, clean faces, and can be many times the measured ones, above all on diamond, SiC and nitrides. Where our DFT code holds a lanthanide's 4f shell in the core, it uses pslibrary's PAW files with an added f projector. That projector was set by agreement with VASP, so a repeat in VASP isn't wholly independent. Our DFT code often warns that a k-mesh, which is shifted off Γ, lacks the crystal's symmetry. For 107 bulk crystals with that warning, the HSE06 gaps were within 0.1 eV of VASP's. Its effect on the slabs is untested.", "warnings": ["Spin–orbit coupling may close or invert Ba₂ZnBi₂'s gap, which these edges don't allow for, so they may be out by a few tenths of an eV.", "The 4f electrons of Tm are held in the core, as for a trivalent atom, by pslibrary's PAW files with an added f projector that was set by agreement with VASP.", "Nothing tests how far the two crystals would react in time, or whether this interface could be grown. Other faces, endings or oxygen contents can give very different values."], "caution": "Some of these results are doubtful; see the notes after them.", "substrate": {"formula": "Ba2ZnBi2", "space_group": "Ibam", "lattice_lengths_A": [7.304, 14.387, 7.094], "face": "(010)", "cells_in_the_ending": 1, "outer_planes_before_relaxing": "Ba₂, Bi₂ at 0.3 Å, Zn₂ at 1.9 Å", "on_the_relaxed_bare_face": "each element's outermost atom lies at a depth of 0.0 Å for Ba, 0.2 Å for Bi and 1.9 Å for Zn", "hse06_gap_eV": 0.03, "r2scan_rvv10_gap_without_spin_orbit_coupling_eV": 0.37, "spin_orbit_coupling_included": true, "bare_ionisation_energy_eV": 2.59, "bare_electron_affinity_eV": 2.56}, "film": {"formula": "TmTl", "space_group": "Pm-3m", "lattice_lengths_A": [3.707, 3.707, 3.707], "face": "(100)", "cells_in_the_ending": 1, "outer_planes_before_relaxing": "Tm, Tl at 1.9 Å", "on_the_relaxed_bare_face": "each element's outermost atom lies at a depth of 0.0 Å for Tm and 2.1 Å for Tl", "note": "The lattice lengths are the unstrained crystal's, and the bare levels the strained film's.", "bare_work_function_eV": 3.47}, "fit": "4 cells of TmTl(100) on 1 of Ba₂ZnBi₂(010), with [001] along [001], in 51.8 Å² and 72 atoms; the film is strained by −1.5% and −4.3% in the plane and +6.3% along its normal", "values": {"electron_barrier_eV": 0.29, "hole_barrier_eV": -0.26, "work_of_separation_J_per_m2": 1.57, "shortest_distance_across_A": 3.23, "interface_dipole_eV": 0.62}, "standard_errors": {"electron_barrier_eV": 0.26, "hole_barrier_eV": 0.26, "interface_dipole_eV": 0.26}, "definitions": {"electron_barrier_eV": "The substrate's conduction edge less the Fermi level.", "hole_barrier_eV": "The Fermi level less the substrate's valence edge.", "work_of_separation_J_per_m2": "The energy to part the interface into two relaxed slabs, with the film still strained.", "shortest_distance_across_A": "The shortest distance between an atom of the substrate and one of the film.", "interface_dipole_eV": "How far joining raises the film's levels against the substrate's, from where a common vacuum level puts them.", "standard_errors": "Rough allowances for tied endings, a field in a slab, charge in r²SCAN's bands or a semimetal's gap on the k-mesh. They aren't statistical, and leave out the method's own error."}, "search": ["the learned potential PET-MAD, with D3's dispersion, relaxed 32 placings of 2 pairs of endings, and has a work of separation of 1.46 J/m² for this one", "Ba₂ZnBi₂ ends, before relaxing and in one cell of its face, in Ba₂, Bi₂ at 0.3 Å, Zn₂ at 1.9 Å", "TmTl ends, before relaxing and in one cell of its face, in Tm, Tl at 1.9 Å", "the potential has no spin, and was given Y in place of Tm"], "other_endings": ["in the same DFT with TmTl ending in Tl, Tm at 1.9 Å, which ranks 0.65 J/m² behind: electron barrier 0.30 eV, hole barrier −0.26 eV, dipole +1.11 eV and work of separation 0.90 J/m², with a bare work function of 3.97 eV for TmTl and Tm–Bi nearest across (its joined cell's furthest atom, of Tm, moved 2.03 Å; less sure, for a negative barrier and a rearranged joined cell)"], "bonding": "shortest distance across 3.23 Å (Tm–Bi, the film's atom first); contacts within 1.17 times their covalent radii and 0.7 Å of both atoms' shortest: Tm–Bi 15.4 per nm² at 3.23–3.26 Å", "structure": {"cell_A": [[7.094, 0.0, 0.0], [0.0, 7.304, 0.0], [0.0, 0.0, 56.0]], "symbols": "Ba Ba Bi Bi Zn Zn Bi Bi Ba Ba Ba Ba Bi Bi Zn Zn Bi Bi Ba Ba Ba Ba Bi Bi Zn Zn Bi Bi Ba Ba Ba Ba Bi Bi Zn Zn Bi Bi Ba Ba Tl Tm Tl Tm Tl Tm Tl Tm Tl Tm Tl Tm Tl Tm Tl Tm Tl Tm Tl Tm Tl Tm Tl Tm Tl Tm Tl Tm Tl Tm Tl Tm", "substrate_atoms": 40, "positions_from_the_learned_potential_A": [[3.54, 5.75, 6.56], [0.0, 1.57, 6.56], [7.09, 5.17, 6.82], [3.55, 2.15, 6.82], [5.32, 3.66, 8.47], [1.77, 3.66, 8.47], [0.0, 2.12, 10.07], [3.55, 5.18, 10.07], [3.55, 1.51, 10.42], [0.0, 5.79, 10.42], [7.09, 2.14, 13.72], [3.55, 5.16, 13.72], [3.55, 1.53, 14.05], [0.0, 5.78, 14.05], [1.77, 0.0, 15.67], [5.32, 0.0, 15.67], [3.55, 5.78, 17.29], [7.09, 1.53, 17.29], [0.0, 5.16, 17.62], [3.55, 2.14, 17.62], [3.55, 5.79, 20.92], [7.09, 1.51, 20.92], [0.0, 5.18, 21.24], [3.55, 2.12, 21.24], [5.32, 3.65, 22.86], [1.77, 3.65, 22.86], [7.09, 2.12, 24.49], [3.55, 5.18, 24.49], [3.55, 1.51, 24.81], [0.0, 5.79, 24.81], [7.09, 2.09, 28.06], [3.55, 5.2, 28.05], [3.55, 1.66, 28.43], [0.01, 5.64, 28.43], [1.78, 7.3, 30.03], [5.32, 7.29, 30.04], [3.56, 5.47, 33.22], [0.01, 1.77, 33.22], [0.01, 5.44, 32.01], [3.56, 1.82, 32.02], [0.01, 1.8, 49.44], [5.33, 3.63, 47.56], [0.02, 1.8, 45.57], [5.33, 3.62, 43.52], [0.01, 1.8, 41.55], [5.33, 3.63, 39.46], [0.01, 1.78, 37.41], [5.33, 3.63, 35.37], [3.56, 1.8, 49.44], [1.78, 3.63, 47.56], [3.56, 1.8, 45.57], [1.78, 3.62, 43.52], [3.56, 1.8, 41.55], [1.78, 3.62, 39.46], [3.56, 1.79, 37.29], [1.78, 3.62, 35.37], [0.01, 5.45, 49.44], [5.33, 7.28, 47.56], [0.02, 5.46, 45.57], [5.33, 7.28, 43.52], [0.01, 5.45, 41.55], [5.33, 7.28, 39.47], [0.0, 5.46, 37.3], [5.34, 7.27, 35.34], [3.56, 5.45, 49.44], [1.78, 7.28, 47.56], [3.56, 5.46, 45.57], [1.78, 7.28, 43.52], [3.56, 5.45, 41.55], [1.78, 7.27, 39.47], [3.56, 5.46, 37.41], [1.78, 7.27, 35.34]], "relaxed_positions_A": [[3.54, 5.75, 6.56], [0.0, 1.57, 6.56], [7.09, 5.17, 6.82], [3.55, 2.15, 6.82], [5.32, 3.66, 8.47], [1.77, 3.66, 8.47], [0.0, 2.12, 10.07], [3.55, 5.18, 10.07], [3.55, 1.51, 10.42], [0.0, 5.79, 10.42], [7.09, 2.14, 13.72], [3.55, 5.16, 13.72], [3.55, 1.53, 14.05], [0.0, 5.78, 14.05], [1.77, 0.0, 15.67], [5.32, 0.0, 15.67], [3.55, 5.78, 17.29], [7.09, 1.53, 17.29], [0.0, 5.16, 17.62], [3.55, 2.14, 17.62], [3.55, 5.79, 20.92], [7.09, 1.51, 20.92], [0.0, 5.18, 21.24], [3.55, 2.12, 21.24], [5.32, 3.65, 22.86], [1.77, 3.65, 22.86], [7.09, 2.12, 24.49], [3.55, 5.18, 24.49], [3.55, 1.51, 24.81], [0.0, 5.79, 24.81], [7.1, 2.1, 28.08], [3.55, 5.19, 28.08], [3.55, 1.65, 28.4], [0.0, 5.64, 28.4], [1.78, 7.29, 30.06], [5.32, 7.29, 30.06], [3.56, 5.49, 33.32], [0.01, 1.78, 33.32], [0.01, 5.45, 32.02], [3.55, 1.82, 32.03], [0.01, 1.8, 49.31], [5.33, 3.63, 47.43], [0.01, 1.81, 45.45], [5.33, 3.63, 43.39], [0.01, 1.8, 41.42], [5.33, 3.63, 39.34], [0.01, 1.81, 37.36], [5.33, 3.63, 35.33], [3.56, 1.8, 49.31], [1.78, 3.63, 47.43], [3.56, 1.81, 45.45], [1.78, 3.63, 43.39], [3.56, 1.8, 41.42], [1.78, 3.63, 39.34], [3.56, 1.8, 37.31], [1.78, 3.63, 35.33], [0.01, 5.45, 49.31], [5.33, 7.28, 47.43], [0.01, 5.46, 45.45], [5.33, 7.28, 43.39], [0.01, 5.46, 41.42], [5.33, 7.28, 39.36], [0.01, 5.46, 37.31], [5.33, 7.28, 35.33], [3.56, 5.45, 49.31], [1.78, 7.28, 47.43], [3.56, 5.46, 45.45], [1.78, 7.28, 43.39], [3.56, 5.46, 41.42], [1.78, 7.28, 39.35], [3.56, 5.45, 37.36], [1.78, 7.28, 35.33]], "largest_force_eV_per_A": 0.013}, "notes_on_the_results": {"warnings": ["A negative barrier's size isn't reliable, since the edges were corrected after the charge had settled, and the k-mesh misses the band's extremum. It means that there is little or no barrier, and that the other is about the gap.", "The joined cell has rearranged, moving an atom of Bi in Ba₂ZnBi₂ by 1.7 Å, and another search could end elsewhere.", "The crystals have begun to react or mix, and the values include that. These atoms have lost at least half of their shortest bonds to their own crystal, and are bonded to the other: 2 Bi of Ba₂ZnBi₂ (from Zn to Tm)."]}, "run_times": ["structure search with the learned potential PET-MAD and D3 (72 atoms): 77 s on 16 vCPUs (AMD EPYC).", "r²SCAN+rVV10 potentials and edges of a bulk crystal in our DFT code (10 atoms): 13 s on 16 vCPUs (AMD EPYC).", "HSE06 band edges of a bulk crystal in our DFT code (10 atoms): 21 s on 16 vCPUs (AMD EPYC).", "r²SCAN+rVV10 relaxation of a slab in our DFT code, 5 runs (32 to 72 atoms): 43 to 241 s each on 16 vCPUs (Intel Xeon).", "r²SCAN+rVV10 single point of a slab in our DFT code, 2 runs (72 atoms): 94 to 128 s each on 60 vCPUs (AMD EPYC, Intel Xeon).", "r²SCAN+rVV10 single point of a slab in our DFT code, 3 runs (32 to 40 atoms): 77 to 149 s each on 16 vCPUs (AMD EPYC, Intel Xeon)."]}